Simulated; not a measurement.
{"film": "amorphous In₂O₃ (in cells of 150 atoms)", "defect": "an oxygen vacancy", "series": "Oxygen vacancies in amorphous In₂O₃ (in cells of 150 atoms), from site to site", "method": "Plane-wave PAW DFT in our DFT code, at the one k-point (¼, ¼, ¼) and at the film's own fixed lattice. r²SCAN found the structures, with the middle of a smooth cutoff at 330 eV in the searches and then at 540 eV. HSE06, DD-PBE0 and HISS are single points at those structures, at 510 eV. DD-PBE0 has 1/ε∞ = 0.238 of exact exchange, by the film's calculated ε∞, and HISS is a double range-separated hybrid. An even number of electrons was relaxed without spin, and then tested for a lower magnetic state in r²SCAN, but in the hybrids only at saddles with a narrow gap. \"HSE06, relaxed\" is no single point, but has each structure converged again in HSE06. At each charge DFT relaxed starting structures about the site, and for a full shell that stayed there a learned potential proposed more. The lowest form at the site was taken, which needn't be the lowest in the cell. Where hops were searched, it then settled, step by step, into any lower minimum that it reaches with its electrons kept, either over less than 0.2 eV or, if that minimum is no hop away, by a way no higher than its lowest hop. Values are for the settled form unless they say otherwise. A vacancy lies at that O site of the perfect film which is left over when all O are matched to those by the least movement, so it can move while trapped electrons stay on some of the same metals. An ionised one often settles at another site, and its main level then includes that move. Annealing, which wasn't done, would let an ionised one find lower sites and the glass close up further about it, and so raise its levels. Where no other start held two electrons, some moved metals or an O by 1 to 3 Å to make room for them, and how fast such a form arises is unknown. A hop moves an O or H by over 1.5 Å to another site, or changes what an H is bonded to. It keeps any trapped electrons at every minimum and saddle on its way, and in r²SCAN has a barrier back of at least 0.15 eV. Its barrier is r²SCAN's highest saddle over the start, with no zero-point energy or correction for images. Where it has several, those within 0.1 eV of that one were tested too, and some lower ones, as where its prefactor is large. Its rate adds the waiting time over any of them that lengthens the wait by a quarter or more in some method. An untested one may still be the slowest. A rate is along that one way, and counts no time in any minimum but the start. A hop's end may fall further. A single hop may be undone, so these aren't the activation energies of diffusion. Climbing-image nudged elastic bands (NEBs) ran towards the likeliest neighbouring minima. A saddle was sought at each hump, and any that converged was relaxed down both sides, until saddles, or NEBs with no hump, joined the two ends, or a few rounds had run. The lowest hops found are given, with each sort of end in turn. Rates are from harmonic transition-state theory with quantum modes and no thermal expansion, times Skodje and Truhlar's tunnelling factor for a parabolic barrier. A prefactor is one saddle's rate divided by exp(−barrier/kT), so it includes the zero-point energy, which the barrier leaves out. Every method's rate has r²SCAN's prefactor, in which any other mode within 15 cm⁻¹ of zero counts as 15. The modes are the whole cell's, at the lower cutoff. Structures and charges are r²SCAN's. A metal counts as bonded to O and to H within 2.65 and 2.45 Å for In. A bond to O is broken or made if it passes that by 0.15 Å on both sides. Coordinates are in Å from the O, the vacant site, the H or the middle of two H.", "film's_making": "The film is modelled by 6 cubic and periodic cells of 150 atoms, with no surface and no hydrogen of their own. They're fully oxidised (In at +3), so no cation dopes them, and they have no carriers. A learned potential cooled each from a melt, at 30 K/ps from 1,900 to 700 K, at no pressure. 6 more of this film's cells were dropped for beginning to crystallise. r²SCAN relaxed the cells to zero pressure, though a cube keeps a shear stress, mostly of 1 to 2 GPa, and aged them: it put a vacancy (neutral, and +2) or a proton at each O, or a hydride beside each metal atom, relaxed, undid that and relaxed again, and kept forms that were over 0.04 eV lower with no O–O or metal–metal bond. A wider search can still find lower ones. A sputtered or ALD film isn't made so, and its structure may differ.", "known_errors": "A random sample of defects was repeated, across some tens of amorphous oxides of In or Sn with various other cations. At the same structures, 55 r²SCAN barriers differed in VASP by 0.04 eV (root mean square; 5% of their mean). Against the RPA at the same structures, 227 barriers differed by 14% of their mean in r²SCAN, 8% in HSE06, 7% in DD-PBE0 and 18% in HISS (root mean squares). On average r²SCAN's were 7% lower, and HISS's 7% higher. The following tests are of the same methods in amorphous In–Ga–Zn oxides, and not in this film. At 34 sites r²SCAN's search was repeated with twice the effort and another seed. Of their 50 lowest barriers, 37 stayed within 0.05 eV. The rest moved by a median of 24%, and three several-fold, mostly as the defect began in another form. At the full cutoff and with opposite finite differences, 12 hops' r²SCAN prefactors moved by 0.08 of a decade (root mean square; 20%), but the harmonic approximation itself wasn't tested. Converged again in cells eight times as large, in r²SCAN at the lower cutoff, 61 barriers moved by 0.10 eV (root mean square; 12% of their mean), and most where the defect rearranges the film widely. Nine more had saddles whose filled level lay over r²SCAN's conduction edge or within 0.3 eV of it, and at least four of those ionised. Even with their electrons kept at the defect, the nine fell by 25% on average (17% in HSE06 at those structures), and two by over 75%. ", "lab_check": "Nothing that this method gives for defects in this film has been checked against measurements. Against six measured amorphous oxides with Sn or Mg, HSE06's gaps were on average 31% too narrow, and HISS's and DD-PBE0's 12 and 15% off (root mean squares). What follows is of the same method in oxides of In, Ga and Zn alone. We found no measured barrier or rate that is known to be this defect's, so these values are unchecked. Models of films' anneals and transistors' drift that were built on like calculations have missed their tests against measurements.", "cell": {"atoms": "In60 O90", "side_Å": 12.55, "film's_density_g/cm³": 7.01}, "site": "cell 6, site 60 (In4), an O that was chosen at random, apart from its cell's others", "charges": [{"charge": "+2", "start": {"vacant_O_site_in_the_perfect_film,_which_isn't_the_chosen_one": {"its_metals_(and_how_many_O_each_has)": "In at 2.10 Å (5 O), In at 2.20 Å (6 O), In at 2.23 Å (6 O), In at 2.39 Å (6 O)", "Bader_charge_e": -1.26, "electron's_potential_energy_over_the_mean_at_O_eV": 0.31}}, "search": "13 relaxations at neighbouring places, 22 NEBs and 24 saddles", "hops": [{"hop": "the vacancy moves", "saddles_on_the_way": 1, "film's_change": {"furthest_move": "O by 1.94 Å", "move_over_0.5_Å": "6 O", "bonds_broken": "6 In–O", "bonds_made": "5 In–O"}, "saddle": {"its_unstable_mode_moves_most": "O", "moving_O's_metals": "In at 2.01 Å (5 O), In at 2.05 Å (5 O), In at 2.33 Å (6 O)", "atoms_within_3.5_Å_of_the_moving_O_xyz": "O 0.00 0.00 0.00; In 1.89 0.27 0.64; In -1.82 0.12 0.92; In 0.15 -0.02 -2.32; O -1.85 -0.34 -1.63; O 0.54 -2.12 -1.55; O -0.11 2.37 1.65; O 1.30 1.61 -2.12; In -0.65 -2.90 0.00; O -0.30 -2.38 1.94; O 1.71 0.22 2.75; O 2.66 -1.69 1.03; O 2.96 -0.37 -1.47; In -1.17 3.14 0.07; O -2.89 1.79 0.16", "imaginary_wavenumber_cm⁻¹": 102}, "end": {"metals_about_the_emptied_site": "In4"}, "end_over_the_start_eV": {"r²SCAN": -0.26, "HSE06": -0.35, "DD-PBE0": -0.35, "HISS": -0.48, "HSE06, relaxed": -0.36}, "barrier_eV": {"r²SCAN": 0.7, "HSE06": 0.61, "DD-PBE0": 0.62, "HISS": 0.49, "HSE06, relaxed": 0.61}, "barrier's_range_across_methods": {"eV": 0.21, "percent_of_their_mean": 35}, "zero-point_change_eV": 0.01, "rates": {"100 °C": {"prefactor_THz": 3.6, "log10_of_the_rate_per_second": {"r²SCAN": 3.1, "HSE06": 4.3, "DD-PBE0": 4.2, "HISS": 5.9, "HSE06, relaxed": 4.3}, "range_in_decades": 2.8}, "250 °C": {"prefactor_THz": 4.1, "log10_of_the_rate_per_second": {"r²SCAN": 5.8, "HSE06": 6.7, "DD-PBE0": 6.7, "HISS": 7.9, "HSE06, relaxed": 6.7}, "range_in_decades": 2.0}, "400 °C": {"prefactor_THz": 4.3, "log10_of_the_rate_per_second": {"r²SCAN": 7.4, "HSE06": 8.1, "DD-PBE0": 8.0, "HISS": 8.9, "HSE06, relaxed": 8.0}, "range_in_decades": 1.6}}}, {"hop": "the vacancy moves", "saddles_on_the_way": 2, "film's_change": {"furthest_move": "O by 2.86 Å", "move_over_0.5_Å": "7 O and 1 In", "bonds_broken": "10 In–O", "bonds_made": "9 In–O"}, "saddle": {"its_unstable_mode_moves_most": "O", "moving_O's_metals": "In at 2.03 Å (5 O), In at 2.11 Å (7 O), In at 2.12 Å (6 O)", "atoms_within_3.5_Å_of_the_moving_O_xyz": "O 0.00 0.00 0.00; In 0.87 0.73 -1.69; In 0.94 -1.80 0.57; In -0.60 1.41 1.46; O -0.95 2.08 -1.07; O -2.47 0.43 0.99; O 2.12 -1.09 -1.29; O -0.34 -1.57 2.28; In -2.53 0.56 -1.26; O -0.63 -2.80 -0.50; O 1.98 -0.30 2.23; O 1.12 2.75 1.12; In -2.28 -1.67 1.75", "imaginary_wavenumber_cm⁻¹": 36}, "end": {"metals_about_the_emptied_site": "In4"}, "end_over_the_start_eV": {"r²SCAN": 0.26, "HSE06": 0.18, "DD-PBE0": 0.19, "HISS": 0.13, "HSE06, relaxed": 0.15}, "barrier_eV": {"r²SCAN": 0.89, "HSE06": 0.74, "DD-PBE0": 0.76, "HISS": 0.61}, "barrier's_range_across_methods": {"eV": 0.29, "percent_of_their_mean": 38}, "zero-point_change_eV": 0.04, "rates": {"100 °C": {"prefactor_THz": 3.2, "log10_of_the_rate_per_second": {"r²SCAN": 0.4, "HSE06": 2.5, "DD-PBE0": 2.3, "HISS": 4.3}, "range_in_decades": 3.9}, "250 °C": {"prefactor_THz": 4.1, "log10_of_the_rate_per_second": {"r²SCAN": 4.0, "HSE06": 5.4, "DD-PBE0": 5.3, "HISS": 6.8}, "range_in_decades": 2.8}, "400 °C": {"prefactor_THz": 4.5, "log10_of_the_rate_per_second": {"r²SCAN": 6.0, "HSE06": 7.1, "DD-PBE0": 7.0, "HISS": 8.1}, "range_in_decades": 2.1}}, "notes": ["At the saddle, a run in relaxed HSE06 failed."]}, {"hop": "the vacancy moves", "saddles_on_the_way": 3, "film's_change": {"furthest_move": "O by 2.25 Å", "move_over_0.5_Å": "9 O and 1 In", "bonds_broken": "14 In–O", "bonds_made": "12 In–O"}, "saddle": {"its_unstable_mode_moves_most": "O", "moving_O's_metals": "In at 2.07 Å (6 O), In at 2.10 Å (6 O), In at 2.28 Å (5 O)", "atoms_within_3.5_Å_of_the_moving_O_xyz": "O 0.00 0.00 0.00; In 1.24 1.65 0.06; In -0.05 -2.02 -0.58; In 0.13 -0.40 2.24; O -0.27 1.75 1.84; O 0.78 -2.21 1.49; In -2.18 1.56 1.12; O 1.93 -1.87 -1.24; O -1.91 -0.48 2.23; O -0.69 2.24 -1.84; O -0.65 -1.56 -2.62; In -0.97 0.52 -2.96; O -2.19 -2.37 -0.38; O 3.22 0.53 0.32; In 2.80 -1.64 0.63", "imaginary_wavenumber_cm⁻¹": 19}, "end": {"metals_about_the_emptied_site": "In3"}, "end_over_the_start_eV": {"r²SCAN": 0.33, "HSE06": 0.22, "DD-PBE0": 0.23, "HISS": 0.15, "HSE06, relaxed": 0.21}, "barrier_eV": {"r²SCAN": 1.18, "HSE06": 1.04, "DD-PBE0": 1.06, "HISS": 0.94, "HSE06, relaxed": 1.05}, "barrier's_range_across_methods": {"eV": 0.24, "percent_of_their_mean": 23}, "zero-point_change_eV": 0.03, "rates": {"100 °C": {"prefactor_THz": 1.6, "log10_of_the_rate_per_second": {"r²SCAN": -3.7, "HSE06": -1.9, "DD-PBE0": -2.0, "HISS": -0.5, "HSE06, relaxed": -2.0}, "range_in_decades": 3.2}, "250 °C": {"prefactor_THz": 2.0, "log10_of_the_rate_per_second": {"r²SCAN": 1.0, "HSE06": 2.2, "DD-PBE0": 2.1, "HISS": 3.3, "HSE06, relaxed": 2.1}, "range_in_decades": 2.3}, "400 °C": {"prefactor_THz": 2.2, "log10_of_the_rate_per_second": {"r²SCAN": 3.5, "HSE06": 4.5, "DD-PBE0": 4.4, "HISS": 5.3, "HSE06, relaxed": 4.4}, "range_in_decades": 1.8}}}]}, {"charge": "0", "start": {"vacant_O_site_in_the_perfect_film,_which_isn't_the_chosen_one": {"its_metals_(and_how_many_O_each_has)": "In at 2.02 Å (6 O), In at 2.07 Å (5 O), In at 2.16 Å (6 O)", "Bader_charge_e": -1.31, "electron's_potential_energy_over_the_mean_at_O_eV": 0.56}, "trapped_electrons": {"of_the_highest_filled_level": "In with 3 O has 24% (and gains 0.73 e), In with 5 O has 10% (and gains 0.25 e)", "closest_of_those_metals": "In–In at 2.75 Å, against 3.34 in the perfect film"}}, "search": "19 relaxations at neighbouring places, 12 NEBs and 15 saddles", "ionising": "It can give electrons to the conduction band. In r²SCAN the lowest such way found has its top 0.30 eV over the start. That is only an upper bound, and has no rate, since the band lies well over its true edge at this k-point.", "hops": "None with a converged saddle and its electrons trapped all the way was found within about 3.5 eV, which doesn't show that there is none.", "notes": ["The search went on past any minimum in which its electrons stayed on the same two metals, or in the same lone pair of a Sn, Sb or Ge, and counted that as its own site."]}], "note_on_the_runs": "A run of rough relaxations has up to four, with the time of all and the steps of the longest.", "run_times": ["rough r²SCAN relaxations of a search, in our DFT code, 10 runs (149 atoms): 298 to 716 s each on 4 vCPUs (AMD EPYC, Intel Xeon).", "rough r²SCAN bands, with their saddles and descents, in our DFT code, 34 runs (149 atoms): 149 to 5,654 s each on 4 vCPUs (AMD EPYC, Intel Xeon).", "r²SCAN saddle search and single point, in our DFT code, 4 runs (149 atoms): 194 to 747 s each on 8 vCPUs (AMD EPYC, Intel Xeon).", "single points in HSE06, DD-PBE0, HISS, with the search for lower states, in our DFT code, 6 runs (149 atoms): 544 to 1,953 s each on 16 vCPUs (AMD EPYC, Intel Xeon).", "HSE06 saddle search and single point, in our DFT code, 2 runs (149 atoms): 775 to 876 s each on 16 vCPUs (AMD EPYC, Intel Xeon).", "r²SCAN relaxation and single point, in our DFT code, 3 runs (149 atoms): 320 to 568 s each on 8 vCPUs (Intel Xeon).", "HSE06 relaxation and single point, in our DFT code, 3 runs (149 atoms): 422 to 1,051 s each on 16 vCPUs (Intel Xeon).", "the whole cell's rough r²SCAN force constants, by finite differences, in our DFT code, 4 runs (149 atoms): 143 to 154 s each on one H100."]}